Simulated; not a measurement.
{"series": "Adsorption of the hydrides of C, N, O and F on fluorinated bixbyite Y₂O₃(111), with 3.1 bridging F per nm²", "what_changes": "the element", "about": "These values are gathered from the members' own records, and the series may have further members that aren't given here. A pair of members is compared in the methods that have both. The methods disagree on it if two put it in opposite orders, each by more than any stated margin, and it's otherwise too close to tell if one is within that margin. Signs are counted likewise. A percentage is null where the mean size is within the margin. Agreement between methods doesn't show that they're right.", "quantities": [{"quantity": "adsorption energy, in eV", "methods_and_checks": ["Plane-wave PAW DFT, with one adsorbate in a periodic slab's cell. A learned potential proposed the poses, r²SCAN+rVV10 relaxed the best, and the other functionals took its lowest structure, which they relaxed again on metals and left as it was elsewhere, so another form may be lower in them. Each value is for the lowest structure found in which the adsorbate stays whole, counted from the clean slab and the free adsorbate, and is negative for binding. A member that reacted in every start, or in effect in its lowest structure, is missing. Reactions weren't searched for and no barrier was calculated, so a member with no remark on a lower product may be only metastable too. Members can also differ in their cell, as each one's coverage shows, and unlike surfaces in their slab's thickness and in how fully they're ended."], "members": [{"member": "CH4", "note": "0.5 per nm²; no bond to the surface; its class is unchecked against measurements", "r²SCAN+rVV10": -0.31, "rev-vdW-DF2": -0.25, "RPBE-D3": -0.34, "HSE06-D3": -0.34, "ωB97M-V": -0.32}, {"member": "NH3", "note": "0.5 per nm²; N bonded to the surface's Y at 2.54 Å, hydrogen-bonded; its class is unchecked against measurements", "r²SCAN+rVV10": -1.03, "rev-vdW-DF2": -0.97, "RPBE-D3": -0.96, "HSE06-D3": -1.09, "ωB97M-V": -1.03}, {"member": "H2O", "note": "0.5 per nm²; O bonded to the surface's Y at 2.42 Å, hydrogen-bonded; its class is unchecked against measurements", "r²SCAN+rVV10": -1.1, "rev-vdW-DF2": -1.01, "RPBE-D3": -0.94, "HSE06-D3": -1.12, "ωB97M-V": -1.07}, {"member": "HF", "note": "0.5 per nm²; F bonded to the surface's Y at 2.35 Å, hydrogen-bonded; the search also met a lower product of a reaction, at -2.40 eV in r²SCAN+rVV10; its class is unchecked against measurements", "r²SCAN+rVV10": -1.13, "rev-vdW-DF2": -1.02, "RPBE-D3": -0.93, "HSE06-D3": -1.12, "ωB97M-V": -1.03}], "agreement": {"margin": 0.05, "all methods": {"on_each_member's_sign": {"agree": 4, "disagree": 0}, "on_each_pair's_order": {"agree": 3, "disagree": 0, "too_close_to_tell": 3}}, "rev-vdW-DF2 against r²SCAN+rVV10": {"on_each_member's_sign": {"agree": 4, "disagree": 0}, "on_each_pair's_order": {"agree": 3, "disagree": 0, "too_close_to_tell": 3}, "mean_difference": 0.08, "mean_absolute_difference_as_percent_of_the_mean_size": 9.0, "mean_absolute_difference_in_changes_between_members_as_percent_of_their_mean_size": 7.1}, "RPBE-D3 against r²SCAN+rVV10": {"on_each_member's_sign": {"agree": 4, "disagree": 0}, "on_each_pair's_order": {"agree": 3, "disagree": 0, "too_close_to_tell": 3}, "mean_difference": 0.1, "mean_absolute_difference_as_percent_of_the_mean_size": 12.9, "mean_absolute_difference_in_changes_between_members_as_percent_of_their_mean_size": 30.8}, "HSE06-D3 against r²SCAN+rVV10": {"on_each_member's_sign": {"agree": 4, "disagree": 0}, "on_each_pair's_order": {"agree": 3, "disagree": 0, "too_close_to_tell": 3}, "mean_difference": -0.025, "mean_absolute_difference_as_percent_of_the_mean_size": 3.4, "mean_absolute_difference_in_changes_between_members_as_percent_of_their_mean_size": 8.7}, "ωB97M-V against r²SCAN+rVV10": {"on_each_member's_sign": {"agree": 4, "disagree": 0}, "on_each_pair's_order": {"agree": 3, "disagree": 0, "too_close_to_tell": 3}, "mean_difference": 0.03, "mean_absolute_difference_as_percent_of_the_mean_size": 3.9, "mean_absolute_difference_in_changes_between_members_as_percent_of_their_mean_size": 14.2}}}]}